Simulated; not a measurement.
{"series": "Diffusion of the O interstitial, at charge -2, along grain boundaries of Al2O3 (corundum)", "what_changes": "the boundary", "about": "These values are gathered from the members' own records, and the series may have further members that aren't given here. A pair of members is compared in the methods that have both. The methods disagree on it if two put it in opposite orders, each by more than any stated margin, and it's otherwise too close to tell if one is within that margin. Signs are counted likewise. A percentage is null where the mean size is within the margin. Agreement between methods doesn't show that they're right.", "quantities": [{"quantity": "migration barrier in the easiest direction, in eV", "methods_and_checks": ["r²SCAN forms and saddles in the DFT code, from a learned potential's search, with the other methods as single points on those structures, scaled to their own lattices. They're at 0 K, with one defect in a small periodic cell. Each migration barrier counts from the lowest state in its own cell, so a boundary that binds the mover can have a higher one than the crystal and still carry more. A migration barrier leaves out the cost of forming the defect. A charged cell has no correction for its images. No antisites were sought. DD-PBE0 is a dielectric-dependent hybrid, whose share of exact exchange, 0.322, is one over r²SCAN's electronic permittivity of the host. This sort missed its lab check, of migration barriers in oxides. The mean error of r²SCAN was 2.69 eV for 6 measured activation energies, none in HfO₂ (75% of their size, with all of ours too low). Differences between movers in one oxide were off by 2.33 eV, or 166% of their measured size. A measured one can include the cost of forming the defect, which a migration barrier doesn't."], "members": [{"member": "(01-12) twin boundary", "r²SCAN": 0.48, "HSE06": 0.47, "DD-PBE0": 0.47, "PBEsol": 0.44}, {"member": "(10-14) twin boundary", "note": "For the O interstitial, at the boundary: the two grains differ in potential, which draws its charge to one side, and which a real boundary's space charge would partly screen.", "r²SCAN": 1.26, "HSE06": 1.26, "DD-PBE0": 1.29, "PBEsol": 1.12}], "agreement": {"margin": 0.05, "all methods": {"on_each_member's_sign": {"agree": 2, "disagree": 0}, "on_each_pair's_order": {"agree": 1, "disagree": 0}}, "HSE06 against r²SCAN": {"on_each_member's_sign": {"agree": 2, "disagree": 0}, "on_each_pair's_order": {"agree": 1, "disagree": 0}, "mean_difference": -0.005, "mean_absolute_difference_as_percent_of_the_mean_size": 0.6, "mean_absolute_difference_in_changes_between_members_as_percent_of_their_mean_size": 1.3}, "DD-PBE0 against r²SCAN": {"on_each_member's_sign": {"agree": 2, "disagree": 0}, "on_each_pair's_order": {"agree": 1, "disagree": 0}, "mean_difference": 0.01, "mean_absolute_difference_as_percent_of_the_mean_size": 2.3, "mean_absolute_difference_in_changes_between_members_as_percent_of_their_mean_size": 5.1}, "PBEsol against r²SCAN": {"on_each_member's_sign": {"agree": 2, "disagree": 0}, "on_each_pair's_order": {"agree": 1, "disagree": 0}, "mean_difference": -0.09, "mean_absolute_difference_as_percent_of_the_mean_size": 10.3, "mean_absolute_difference_in_changes_between_members_as_percent_of_their_mean_size": 12.8}}}, {"quantity": "migration barrier in the easiest direction less the perfect crystal's, in eV", "methods_and_checks": ["r²SCAN forms and saddles in the DFT code, from a learned potential's search, with the other methods as single points on those structures, scaled to their own lattices. They're at 0 K, with one defect in a small periodic cell. Each migration barrier counts from the lowest state in its own cell, so a boundary that binds the mover can have a higher one than the crystal and still carry more. A migration barrier leaves out the cost of forming the defect. A charged cell has no correction for its images. No antisites were sought. DD-PBE0 is a dielectric-dependent hybrid, whose share of exact exchange, 0.322, is one over r²SCAN's electronic permittivity of the host. This sort missed its lab check, of migration barriers in oxides. The mean error of r²SCAN was 2.69 eV for 6 measured activation energies, none in HfO₂ (75% of their size, with all of ours too low). Differences between movers in one oxide were off by 2.33 eV, or 166% of their measured size. A measured one can include the cost of forming the defect, which a migration barrier doesn't."], "members": [{"member": "(01-12) twin boundary", "r²SCAN": -0.05, "HSE06": -0.04, "DD-PBE0": -0.04, "PBEsol": -0.07}, {"member": "(10-14) twin boundary", "note": "For the O interstitial, at the boundary: the two grains differ in potential, which draws its charge to one side, and which a real boundary's space charge would partly screen.", "r²SCAN": 0.74, "HSE06": 0.75, "DD-PBE0": 0.77, "PBEsol": 0.62}], "agreement": {"margin": 0.05, "all methods": {"on_each_member's_sign": {"agree": 1, "disagree": 0, "too_close_to_tell": 1}, "on_each_pair's_order": {"agree": 1, "disagree": 0}}, "HSE06 against r²SCAN": {"on_each_member's_sign": {"agree": 1, "disagree": 0, "too_close_to_tell": 1}, "on_each_pair's_order": {"agree": 1, "disagree": 0}, "mean_difference": 0.01, "mean_absolute_difference_as_percent_of_the_mean_size": 2.5, "mean_absolute_difference_in_changes_between_members_as_percent_of_their_mean_size": 0.0}, "DD-PBE0 against r²SCAN": {"on_each_member's_sign": {"agree": 1, "disagree": 0, "too_close_to_tell": 1}, "on_each_pair's_order": {"agree": 1, "disagree": 0}, "mean_difference": 0.02, "mean_absolute_difference_as_percent_of_the_mean_size": 5.1, "mean_absolute_difference_in_changes_between_members_as_percent_of_their_mean_size": 2.5}, "PBEsol against r²SCAN": {"on_each_member's_sign": {"agree": 1, "disagree": 0, "too_close_to_tell": 1}, "on_each_pair's_order": {"agree": 1, "disagree": 0}, "mean_difference": -0.07, "mean_absolute_difference_as_percent_of_the_mean_size": 17.7, "mean_absolute_difference_in_changes_between_members_as_percent_of_their_mean_size": 12.7}}}]}